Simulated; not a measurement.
{"series": "Thermal ALD on Mo(111) from MoO2Cl2", "what_changes": "the co-reactant", "about": "These values are gathered from the members' own records, and the series may have further members that aren't given here. A pair of members is compared in the methods that have both. The methods disagree on it if two put it in opposite orders, each by more than any stated margin, and it's otherwise too close to tell if one is within that margin. Signs are counted likewise. A percentage is null where the mean size is within the margin. Agreement between methods doesn't show that they're right.", "quantities": [{"quantity": "the lowest temperature at which the film grows, limited or not, in K", "methods_and_checks": ["Our own mean-field simulations of thermal ALD on one face of the film, every 25 °C from 50 to 650 °C, with rate constants from plane-wave DFT: rev-vdW-DF2's structures and vibrations, and each functional's single points. Doses are 10 Pa of the precursor for 2 s and 100 Pa of each co-reactant for 10 s. optB88-vdW is close kin to rev-vdW-DF2, and RPBE has no dispersion, which can give a molecule a false barrier to landing. The model has only the film's own surface and buries free carbon only where a quantity says so, so it can miss the decomposition that ends a real window. It assumes that by-products never return, so that an uphill cycle can run, that a dose of Si or B limits itself, and that just one layer of a compound film can react in a cycle, and mixes freely. It also assumes that H and a co-reactant's own species don't crowd the precursor's, though in DFT's layers they do. Many windows rest on that, so a note gives rev-vdW-DF2's value with shared crowding where it differs. Each cycle has its own list of steps, whose choice can change a carbon-bearing precursor's growth hundreds of times, and decide whether there is any. A full layer can jam, since a step's products need their whole size in it, which can give a false lack of growth. Growth can be very sensitive to those sizes: making one residue 7% smaller cut one cycle's a hundredfold, and giving fragments that differ only in H their own sizes, in place of one, moved some onsets by over 200 K, in several functionals alike. Growth counts as the film's where it's near its composition, the precursor doesn't go on depositing with its residues, and no one foreign solid stays favoured, with over one atom a nm² of its foreign elements on the face, through all the doses (in unlimited growth, the precursor's) of the last cycle, or of most of the last ones where they swing. One usually is after some dose, so a real film may be impure. Growth doesn't count as self-limited where a longer dose of the precursor, or of a co-reactant with Al or Zn, was found to raise the deposit steeply, to several layers. All four functionals put every checked deposition from a halide, a carbonyl or RuO4 too far uphill, by about half of its enthalpy's mean size, so a lack of growth, or etching, may be false even where they agree. This model missed our pass mark against published processes (70% of each outcome right, and temperatures within 50 K, better than guessing their median and 75% in order). So did an earlier version, whose cases guided its changes. It ran at its own doses, on flat faces, and is fitted to no case, but wasn't built blind to any. Growth counted, self-limited or not, at any temperature that the paper tried, unless one foreign solid stayed favoured. The figures are rev-vdW-DF2's. Its new cases are too few for a pass. Of 6 processes that grew the metal, it grew it in 3, but all of those are just old cases with one more dose. In 6 that grew an oxide or a nitride, it grew no metal, but nothing else either. For 7 precursors, its temperatures of decomposition were a mean 219 K from the published ones (42% of the absolute temperature; +162 K with its sign), or 120 K (23%; +40 K) if their carbon can become graphite, against 85 K for guessing their median. Many of the published ones are only upper bounds, and one is disputed. On the old cases, which are no test of the changes, it grew the metal in 19 of the 24 that did (RPBE in 4, and rev-vdW-DF2 in 2 if every adsorbate crowds every other), and wrongly in 3 of the 11 that didn't. It was off by 78 K (16%; +58 K) in 18 lowest reported temperatures of growth, against 47 K for guessing, and by 267 K (50%; +255 K) in 8 of decomposition, or 126 K (24%; +37 K) with graphite, against 86 K. Temperatures outside 50 to 650 °C count as those ends, and without graphite 9 of the 15 precursors didn't decompose below 650 °C. Most of the processes that grew the metal burn the ligands of Ru, Rh or Ir, and none confirms the model's growth from a chloride, or of a silicide or an aluminide. The model also missed our pass mark on published processes for Co, Cu, Ni, Pt, W and four nitrides, with no silicide or aluminide among them. They were listed beforehand, but the model was then changed after runs on closely related cycles, and a few weren't calculated. In rev-vdW-DF2 it grew the metal in 13 of 15 that did (7 if every adsorbate crowds every other, and 4 in RPBE), though two of those were only a Cu precursor's own decomposition. The count stayed at 13 until more of nitrogen's steps were added, which made it 14, but that came after these results had been seen, so the gain is no test. It grew the metal in just 2 of 12 more that had been set aside as poorer tests. It grew a conducting nitride in 2 of 10 that did, and only from 450 °C. Of 28 that gave an oxide, another nitride or nothing, it wrongly grew the conductor in 11 (4 with that crowding), and nothing in 14. With O₂ or O₃ as the only co-reactant, all 12 processes of Co, Cu, Ni and W really gave oxides, but it gave the metal in 7. It was off by a mean 122 K (23% of the absolute temperature; +89 K with its sign) in 11 lowest reported temperatures of growth, most of all on the nitrides, against 79 K for guessing their median. In 11 temperatures of decomposition, many only bounds and none on Cu or Ni, it was off by 264 K (51%; +264 K), or 135 K (26%; +84 K) with graphite, against 66 K. Those figures count as 650 °C the 2 that didn't grow below that, and the 7 that didn't decompose (1 with graphite)."], "members": [{"member": "Al(CH3)3", "note": "None up to 923 K in rev-vdW-DF2, r²SCAN+rVV10 and optB88-vdW. The cycles already deposit from 898 K in rev-vdW-DF2 (solid Al2O3), 898 K in optB88-vdW (solid Al2O3) and 673 K in RPBE (solid Al2O3), and only the favouring of that solid keeps this from counting. How much of it would form wasn't calculated. MoO2Cl leaves as fast as its vapour pressure in the model allows at 450 °C in rev-vdW-DF2; 500 to 575 °C in r²SCAN+rVV10; 475 to 550 °C in optB88-vdW. That rate is an upper bound, and the pressure can be several powers of ten off, so any etching, onset or end of growth there is unsure. At 375 to 400 °C in RPBE the cycles don't settle, but swing, and their mean is given. Such swings need the model's uniform layer, and may not be real. In rev-vdW-DF2 at 50 to 625 °C the cycles leave over 1.5 units of adsorbed oxide on each nm². Its crowding is from DFT's layers, which from 5 or 6 units a nm² are two storeys of linked oxide, so a real face may go on oxidising. Those curves are unsure among O*, and any oxyhalides keep their footprints. ", "RPBE": 823.0}, {"member": "B2H6", "note": "None up to 923 K in rev-vdW-DF2, r²SCAN+rVV10, optB88-vdW and RPBE. MoO2Cl or MoO3 leaves as fast as its vapour pressure in the model allows at 450 and 625 to 650 °C in rev-vdW-DF2; 500 to 550 °C in r²SCAN+rVV10; 475 to 550 °C in optB88-vdW. That rate is an upper bound, and the pressure can be several powers of ten off, so any etching, onset or end of growth there is unsure. In rev-vdW-DF2 at 125 to 650 °C the cycles leave over 1.5 units of adsorbed oxide on each nm². Its crowding is from DFT's layers, which from 5 or 6 units a nm² are two storeys of linked oxide, so a real face may go on oxidising. Those curves are unsure among O*, and any oxyhalides keep their footprints. Near or below the simulated amounts of B*, DFT's layers rebuild the face or react, so their saturation is unsure, and a real face may go on reacting."}, {"member": "CH3OH", "note": "None up to 923 K in RPBE. With shared crowding, 573 K. The cycles already deposit from 498 K in r²SCAN+rVV10 (solid MoO2) and 523 K in optB88-vdW (solid MoC), and only the favouring of that solid keeps this from counting. How much of it would form wasn't calculated. At 350 °C rev-vdW-DF2 favours solid MoO2 after MoO2Cl2, by 0.24 eV an atom. The model keeps such atoms on top, for another dose to remove, so a real film may be less pure, or that solid. MoO2Cl leaves as fast as its vapour pressure in the model allows at 500 °C in r²SCAN+rVV10. That rate is an upper bound, and the pressure can be several powers of ten off, so any etching, onset or end of growth there is unsure. At 225 °C in optB88-vdW the cycles don't settle, but swing, and their mean is given. Such swings need the model's uniform layer, and may not be real. In rev-vdW-DF2 at 400 to 650 °C the cycles leave over 1.5 units of adsorbed oxide on each nm². Its crowding is from DFT's layers, which from 5 or 6 units a nm² are two storeys of linked oxide, so a real face may go on oxidising. Those curves are unsure among O*, and any oxyhalides keep their footprints. ", "rev-vdW-DF2": 523.0, "r²SCAN+rVV10": 573.0, "optB88-vdW": 548.0}, {"member": "H2", "note": "None up to 923 K in RPBE. With shared crowding, 648 K. The cycles already deposit from 473 K in rev-vdW-DF2 (solid MoO2), 498 K in r²SCAN+rVV10 (solid MoO2) and 548 K in optB88-vdW (solid MoO2), and only the favouring of that solid keeps this from counting. How much of it would form wasn't calculated. At 375 °C rev-vdW-DF2 favours solid MoO2 after MoO2Cl2, by 0.26 eV an atom. The model keeps such atoms on top, for another dose to remove, so a real film may be less pure, or that solid. MoO2Cl leaves as fast as its vapour pressure in the model allows at 500 °C in r²SCAN+rVV10. That rate is an upper bound, and the pressure can be several powers of ten off, so any etching, onset or end of growth there is unsure. In rev-vdW-DF2 at 50 to 650 °C the cycles leave over 1.5 units of adsorbed oxide on each nm². Its crowding is from DFT's layers, which from 5 or 6 units a nm² are two storeys of linked oxide, so a real face may go on oxidising. Those curves are unsure among O*, and any oxyhalides keep their footprints. ", "rev-vdW-DF2": 623.0, "r²SCAN+rVV10": 648.0, "optB88-vdW": 723.0}, {"member": "H2O", "note": "None up to 923 K in rev-vdW-DF2, r²SCAN+rVV10, optB88-vdW and RPBE. MoO2Cl or MoO3 leaves as fast as its vapour pressure in the model allows at 625 to 650 °C in rev-vdW-DF2; 500 °C in r²SCAN+rVV10; 300 to 350 °C in RPBE. That rate is an upper bound, and the pressure can be several powers of ten off, so any etching, onset or end of growth there is unsure. Up to 400 °C the film is etched as MoO3 in only some functionals (325 to 400 °C in RPBE), so that may be their error. At 325 °C that gas's vapour pressure is about 1e-17 Pa in rev-vdW-DF2, 1e-21 Pa in r²SCAN+rVV10, 1e-19 Pa in optB88-vdW and 1e-6 Pa in RPBE. Up to 400 °C the film is etched as MoO2Cl in only some functionals (300 °C in RPBE), so that may be their error. At 300 °C that gas's vapour pressure is about 1e-11 Pa in rev-vdW-DF2, 1e-13 Pa in r²SCAN+rVV10, 1e-12 Pa in optB88-vdW and 1e1 Pa in RPBE. In rev-vdW-DF2 at 125 to 650 °C the cycles leave over 1.5 units of adsorbed oxide on each nm². Its crowding is from DFT's layers, which from 5 or 6 units a nm² are two storeys of linked oxide, so a real face may go on oxidising. Those curves are unsure among O*, and any oxyhalides keep their footprints. Near or below the simulated amounts of O*, DFT's layers rebuild the face or react, so their saturation is unsure, and a real face may go on reacting."}, {"member": "HCOOH", "note": "None up to 923 K in rev-vdW-DF2, r²SCAN+rVV10, optB88-vdW and RPBE. With shared crowding, 598 K. The cycles already deposit from 548 K in rev-vdW-DF2 (solid MoO2), 523 K in r²SCAN+rVV10 (solid MoO2) and 573 K in optB88-vdW (solid MoO2), and only the favouring of that solid keeps this from counting. How much of it would form wasn't calculated. MoO2Cl or MoO3 leaves as fast as its vapour pressure in the model allows at 625 to 650 °C in rev-vdW-DF2; 500 °C in r²SCAN+rVV10; 475 to 525 °C in optB88-vdW. That rate is an upper bound, and the pressure can be several powers of ten off, so any etching, onset or end of growth there is unsure. At 275 °C in rev-vdW-DF2; 275 to 300 °C in r²SCAN+rVV10 the cycles don't settle, but swing, and their mean is given. Such swings need the model's uniform layer, and may not be real. Up to 400 °C the film is etched as MoO2Cl in only some functionals (400 °C in RPBE), so that may be their error. At 400 °C that gas's vapour pressure is about 1e-7 Pa in rev-vdW-DF2, 1e-8 Pa in r²SCAN+rVV10, 1e-8 Pa in optB88-vdW and 1e3 Pa in RPBE. In rev-vdW-DF2 at 300 to 650 °C the cycles leave over 1.5 units of adsorbed oxide on each nm². Its crowding is from DFT's layers, which from 5 or 6 units a nm² are two storeys of linked oxide, so a real face may go on oxidising. Those curves are unsure among O*, and any oxyhalides keep their footprints. "}, {"member": "N2H4", "note": "None up to 923 K in r²SCAN+rVV10 and RPBE. With shared crowding, 598 K. The cycles already deposit from 773 K in optB88-vdW (solid MoO2), and only the favouring of that solid keeps this from counting. How much of it would form wasn't calculated. At 550 °C rev-vdW-DF2 favours solid MoO2 after MoO2Cl2, by 0.20 eV an atom; and Mo2N after N2H4, by 0.10 eV an atom. The model keeps such atoms on top, for another dose to remove, so a real film may be less pure, or that solid. MoO2Cl leaves as fast as its vapour pressure in the model allows at 500 °C in r²SCAN+rVV10. That rate is an upper bound, and the pressure can be several powers of ten off, so any etching, onset or end of growth there is unsure. In rev-vdW-DF2 at 125 to 650 °C the cycles leave over 1.5 units of adsorbed oxide on each nm². Its crowding is from DFT's layers, which from 5 or 6 units a nm² are two storeys of linked oxide, so a real face may go on oxidising. Those curves are unsure among O*, and any oxyhalides keep their footprints. Near or below the simulated amounts of N*, DFT's layers rebuild the face or react, so their saturation is unsure, and a real face may go on reacting.", "rev-vdW-DF2": 823.0, "optB88-vdW": 823.0}, {"member": "NH3", "note": "None up to 923 K in r²SCAN+rVV10 and RPBE. With shared crowding, 623 K. The cycles already deposit from 773 K in optB88-vdW (solid MoO2), and only the favouring of that solid keeps this from counting. How much of it would form wasn't calculated. At 575 °C rev-vdW-DF2 favours solid MoO2 after MoO2Cl2, by 0.20 eV an atom; and Mo2N after NH3, by 0.04 eV an atom. The model keeps such atoms on top, for another dose to remove, so a real film may be less pure, or that solid. MoO2Cl leaves as fast as its vapour pressure in the model allows at 500 °C in r²SCAN+rVV10. That rate is an upper bound, and the pressure can be several powers of ten off, so any etching, onset or end of growth there is unsure. In rev-vdW-DF2 at 125 to 650 °C the cycles leave over 1.5 units of adsorbed oxide on each nm². Its crowding is from DFT's layers, which from 5 or 6 units a nm² are two storeys of linked oxide, so a real face may go on oxidising. Those curves are unsure among O*, and any oxyhalides keep their footprints. Near or below the simulated amounts of N*, DFT's layers rebuild the face or react, so their saturation is unsure, and a real face may go on reacting.", "rev-vdW-DF2": 848.0, "optB88-vdW": 848.0}, {"member": "O2", "note": "None up to 923 K in rev-vdW-DF2, r²SCAN+rVV10, optB88-vdW and RPBE. MoO2 or MoO2Cl or MoO3 leaves as fast as its vapour pressure in the model allows at 625 to 650 °C in rev-vdW-DF2; 500 °C in r²SCAN+rVV10; 350 to 375 and 625 to 650 °C in RPBE. That rate is an upper bound, and the pressure can be several powers of ten off, so any etching, onset or end of growth there is unsure. Up to 400 °C the film is etched as MoO3 in only some functionals (350 to 400 °C in RPBE), so that may be their error. At 350 °C that gas's vapour pressure is about 1e-16 Pa in rev-vdW-DF2, 1e-20 Pa in r²SCAN+rVV10, 1e-17 Pa in optB88-vdW and 1e-5 Pa in RPBE. In rev-vdW-DF2 at 275 to 300 and 375 to 650 °C the cycles leave over 1.5 units of adsorbed oxide on each nm². Its crowding is from DFT's layers, which from 5 or 6 units a nm² are two storeys of linked oxide, so a real face may go on oxidising. Those curves are unsure among O*, and any oxyhalides keep their footprints. Near or below the simulated amounts of O*, DFT's layers rebuild the face or react, so their saturation is unsure, and a real face may go on reacting."}, {"member": "O2 and then H2", "note": "None up to 923 K in r²SCAN+rVV10 and RPBE. With shared crowding, none. At 550 °C rev-vdW-DF2 favours solid MoO2 after MoO2Cl2, by 0.20 eV an atom; and MoO2 after O2, by 1.39 eV an atom. The model keeps such atoms on top, for another dose to remove, so a real film may be less pure, or that solid. MoO2 or MoO2Cl or MoO3 leaves as fast as its vapour pressure in the model allows at 625 to 650 °C in rev-vdW-DF2; 500 °C in r²SCAN+rVV10; 325 to 350 and 625 to 650 °C in RPBE. That rate is an upper bound, and the pressure can be several powers of ten off, so any etching, onset or end of growth there is unsure. At 375 °C in rev-vdW-DF2; 400 °C in r²SCAN+rVV10; 300 °C in RPBE the cycles don't settle, but swing, and their mean is given. Such swings need the model's uniform layer, and may not be real. Up to 400 °C the film is etched as MoO3 in only some functionals (325 to 400 °C in RPBE), so that may be their error. At 325 °C that gas's vapour pressure is about 1e-17 Pa in rev-vdW-DF2, 1e-21 Pa in r²SCAN+rVV10, 1e-19 Pa in optB88-vdW and 1e-6 Pa in RPBE. In rev-vdW-DF2 at 250 to 650 °C the cycles leave over 1.5 units of adsorbed oxide on each nm². Its crowding is from DFT's layers, which from 5 or 6 units a nm² are two storeys of linked oxide, so a real face may go on oxidising. Those curves are unsure among O*, and any oxyhalides keep their footprints. Near or below the simulated amounts of O*, DFT's layers rebuild the face or react, so their saturation is unsure, and a real face may go on reacting.", "rev-vdW-DF2": 823.0, "optB88-vdW": 773.0}, {"member": "Si2H6", "note": "None up to 923 K in rev-vdW-DF2, r²SCAN+rVV10 and optB88-vdW. The cycles already deposit from 848 K in rev-vdW-DF2 (solid SiO2), 873 K in optB88-vdW (solid SiO2) and 723 K in RPBE (solid MoSi2), and only the favouring of that solid keeps this from counting. How much of it would form wasn't calculated. MoO2Cl or SiO leaves as fast as its vapour pressure in the model allows at 550 to 650 °C in rev-vdW-DF2; 500 °C in r²SCAN+rVV10; 475 to 650 °C in optB88-vdW; 425 to 550 °C in RPBE. That rate is an upper bound, and the pressure can be several powers of ten off, so any etching, onset or end of growth there is unsure. In rev-vdW-DF2 at 50 to 75 and 250 to 650 °C the cycles leave over 1.5 units of adsorbed oxide on each nm². Its crowding is from DFT's layers, which from 5 or 6 units a nm² are two storeys of linked oxide, so a real face may go on oxidising. Those curves are unsure among O*, and any oxyhalides keep their footprints. ", "RPBE": 823.0}, {"member": "SiH4", "note": "None up to 923 K in rev-vdW-DF2, r²SCAN+rVV10 and optB88-vdW. The cycles already deposit from 848 K in rev-vdW-DF2 (solid SiO2), 873 K in optB88-vdW (solid SiO2) and 723 K in RPBE (solid SiO2), and only the favouring of that solid keeps this from counting. How much of it would form wasn't calculated. MoO2Cl or MoO3 or SiO leaves as fast as its vapour pressure in the model allows at 550 to 650 °C in rev-vdW-DF2; 500 °C in r²SCAN+rVV10; 475 to 650 °C in optB88-vdW; 425 to 550 °C in RPBE. That rate is an upper bound, and the pressure can be several powers of ten off, so any etching, onset or end of growth there is unsure. In rev-vdW-DF2 at 250 to 650 °C the cycles leave over 1.5 units of adsorbed oxide on each nm². Its crowding is from DFT's layers, which from 5 or 6 units a nm² are two storeys of linked oxide, so a real face may go on oxidising. Those curves are unsure among O*, and any oxyhalides keep their footprints. ", "RPBE": 823.0}], "agreement": {"margin": 25.0, "all methods but RPBE": {"on_each_member's_sign": {"agree": 5, "disagree": 0}, "on_each_pair's_order": {"agree": 7, "disagree": 0, "too_close_to_tell": 3}}, "all methods": {"on_each_member's_sign": {"agree": 5, "disagree": 0}, "on_each_pair's_order": {"agree": 7, "disagree": 0, "too_close_to_tell": 3}}, "optB88-vdW against rev-vdW-DF2": {"on_each_member's_sign": {"agree": 5, "disagree": 0}, "on_each_pair's_order": {"agree": 7, "disagree": 0, "too_close_to_tell": 3}, "mean_difference": 15.0, "mean_absolute_difference_as_percent_of_the_mean_size": 4.8, "mean_absolute_difference_in_changes_between_members_as_percent_of_their_mean_size": 38.2}, "r²SCAN+rVV10 against rev-vdW-DF2": {"on_each_member's_sign": {"agree": 2, "disagree": 0}, "on_each_pair's_order": {"agree": 1, "disagree": 0}, "mean_difference": 37.5, "mean_absolute_difference_as_percent_of_the_mean_size": 6.5, "mean_absolute_difference_in_changes_between_members_as_percent_of_their_mean_size": 25.0}}}, {"quantity": "the width of the film's window of self-limited growth up to 400 °C, in K (25 for each temperature in it)", "methods_and_checks": ["Our own mean-field simulations of thermal ALD on one face of the film, every 25 °C from 50 to 650 °C, with rate constants from plane-wave DFT: rev-vdW-DF2's structures and vibrations, and each functional's single points. Doses are 10 Pa of the precursor for 2 s and 100 Pa of each co-reactant for 10 s. optB88-vdW is close kin to rev-vdW-DF2, and RPBE has no dispersion, which can give a molecule a false barrier to landing. The model has only the film's own surface and buries free carbon only where a quantity says so, so it can miss the decomposition that ends a real window. It assumes that by-products never return, so that an uphill cycle can run, that a dose of Si or B limits itself, and that just one layer of a compound film can react in a cycle, and mixes freely. It also assumes that H and a co-reactant's own species don't crowd the precursor's, though in DFT's layers they do. Many windows rest on that, so a note gives rev-vdW-DF2's value with shared crowding where it differs. Each cycle has its own list of steps, whose choice can change a carbon-bearing precursor's growth hundreds of times, and decide whether there is any. A full layer can jam, since a step's products need their whole size in it, which can give a false lack of growth. Growth can be very sensitive to those sizes: making one residue 7% smaller cut one cycle's a hundredfold, and giving fragments that differ only in H their own sizes, in place of one, moved some onsets by over 200 K, in several functionals alike. Growth counts as the film's where it's near its composition, the precursor doesn't go on depositing with its residues, and no one foreign solid stays favoured, with over one atom a nm² of its foreign elements on the face, through all the doses (in unlimited growth, the precursor's) of the last cycle, or of most of the last ones where they swing. One usually is after some dose, so a real film may be impure. Growth doesn't count as self-limited where a longer dose of the precursor, or of a co-reactant with Al or Zn, was found to raise the deposit steeply, to several layers. All four functionals put every checked deposition from a halide, a carbonyl or RuO4 too far uphill, by about half of its enthalpy's mean size, so a lack of growth, or etching, may be false even where they agree. This model missed our pass mark against published processes (70% of each outcome right, and temperatures within 50 K, better than guessing their median and 75% in order). So did an earlier version, whose cases guided its changes. It ran at its own doses, on flat faces, and is fitted to no case, but wasn't built blind to any. Growth counted, self-limited or not, at any temperature that the paper tried, unless one foreign solid stayed favoured. The figures are rev-vdW-DF2's. Its new cases are too few for a pass. Of 6 processes that grew the metal, it grew it in 3, but all of those are just old cases with one more dose. In 6 that grew an oxide or a nitride, it grew no metal, but nothing else either. For 7 precursors, its temperatures of decomposition were a mean 219 K from the published ones (42% of the absolute temperature; +162 K with its sign), or 120 K (23%; +40 K) if their carbon can become graphite, against 85 K for guessing their median. Many of the published ones are only upper bounds, and one is disputed. On the old cases, which are no test of the changes, it grew the metal in 19 of the 24 that did (RPBE in 4, and rev-vdW-DF2 in 2 if every adsorbate crowds every other), and wrongly in 3 of the 11 that didn't. It was off by 78 K (16%; +58 K) in 18 lowest reported temperatures of growth, against 47 K for guessing, and by 267 K (50%; +255 K) in 8 of decomposition, or 126 K (24%; +37 K) with graphite, against 86 K. Temperatures outside 50 to 650 °C count as those ends, and without graphite 9 of the 15 precursors didn't decompose below 650 °C. Most of the processes that grew the metal burn the ligands of Ru, Rh or Ir, and none confirms the model's growth from a chloride, or of a silicide or an aluminide. The model also missed our pass mark on published processes for Co, Cu, Ni, Pt, W and four nitrides, with no silicide or aluminide among them. They were listed beforehand, but the model was then changed after runs on closely related cycles, and a few weren't calculated. In rev-vdW-DF2 it grew the metal in 13 of 15 that did (7 if every adsorbate crowds every other, and 4 in RPBE), though two of those were only a Cu precursor's own decomposition. The count stayed at 13 until more of nitrogen's steps were added, which made it 14, but that came after these results had been seen, so the gain is no test. It grew the metal in just 2 of 12 more that had been set aside as poorer tests. It grew a conducting nitride in 2 of 10 that did, and only from 450 °C. Of 28 that gave an oxide, another nitride or nothing, it wrongly grew the conductor in 11 (4 with that crowding), and nothing in 14. With O₂ or O₃ as the only co-reactant, all 12 processes of Co, Cu, Ni and W really gave oxides, but it gave the metal in 7. It was off by a mean 122 K (23% of the absolute temperature; +89 K with its sign) in 11 lowest reported temperatures of growth, most of all on the nitrides, against 79 K for guessing their median. In 11 temperatures of decomposition, many only bounds and none on Cu or Ni, it was off by 264 K (51%; +264 K), or 135 K (26%; +84 K) with graphite, against 66 K. Those figures count as 650 °C the 2 that didn't grow below that, and the 7 that didn't decompose (1 with graphite)."], "members": [{"member": "Al(CH3)3", "note": "MoO2Cl leaves as fast as its vapour pressure in the model allows at 450 °C in rev-vdW-DF2; 500 to 575 °C in r²SCAN+rVV10; 475 to 550 °C in optB88-vdW. That rate is an upper bound, and the pressure can be several powers of ten off, so any etching, onset or end of growth there is unsure. At 375 to 400 °C in RPBE the cycles don't settle, but swing, and their mean is given. Such swings need the model's uniform layer, and may not be real. In rev-vdW-DF2 at 50 to 625 °C the cycles leave over 1.5 units of adsorbed oxide on each nm². Its crowding is from DFT's layers, which from 5 or 6 units a nm² are two storeys of linked oxide, so a real face may go on oxidising. Those curves are unsure among O*, and any oxyhalides keep their footprints. ", "rev-vdW-DF2": 0.0, "r²SCAN+rVV10": 0.0, "optB88-vdW": 0.0, "RPBE": 0.0}, {"member": "B2H6", "note": "MoO2Cl or MoO3 leaves as fast as its vapour pressure in the model allows at 450 and 625 to 650 °C in rev-vdW-DF2; 500 to 550 °C in r²SCAN+rVV10; 475 to 550 °C in optB88-vdW. That rate is an upper bound, and the pressure can be several powers of ten off, so any etching, onset or end of growth there is unsure. In rev-vdW-DF2 at 125 to 650 °C the cycles leave over 1.5 units of adsorbed oxide on each nm². Its crowding is from DFT's layers, which from 5 or 6 units a nm² are two storeys of linked oxide, so a real face may go on oxidising. Those curves are unsure among O*, and any oxyhalides keep their footprints. Near or below the simulated amounts of B*, DFT's layers rebuild the face or react, so their saturation is unsure, and a real face may go on reacting.", "rev-vdW-DF2": 0.0, "r²SCAN+rVV10": 0.0, "optB88-vdW": 0.0, "RPBE": 0.0}, {"member": "CH3OH", "note": "With shared crowding, 125 K. At 350 °C rev-vdW-DF2 favours solid MoO2 after MoO2Cl2, by 0.24 eV an atom. The model keeps such atoms on top, for another dose to remove, so a real film may be less pure, or that solid. MoO2Cl leaves as fast as its vapour pressure in the model allows at 500 °C in r²SCAN+rVV10. That rate is an upper bound, and the pressure can be several powers of ten off, so any etching, onset or end of growth there is unsure. At 225 °C in optB88-vdW the cycles don't settle, but swing, and their mean is given. Such swings need the model's uniform layer, and may not be real. In rev-vdW-DF2 at 400 to 650 °C the cycles leave over 1.5 units of adsorbed oxide on each nm². Its crowding is from DFT's layers, which from 5 or 6 units a nm² are two storeys of linked oxide, so a real face may go on oxidising. Those curves are unsure among O*, and any oxyhalides keep their footprints. ", "rev-vdW-DF2": 150.0, "r²SCAN+rVV10": 125.0, "optB88-vdW": 150.0, "RPBE": 0.0}, {"member": "H2", "note": "With shared crowding, 50 K. At 375 °C rev-vdW-DF2 favours solid MoO2 after MoO2Cl2, by 0.26 eV an atom. The model keeps such atoms on top, for another dose to remove, so a real film may be less pure, or that solid. MoO2Cl leaves as fast as its vapour pressure in the model allows at 500 °C in r²SCAN+rVV10. That rate is an upper bound, and the pressure can be several powers of ten off, so any etching, onset or end of growth there is unsure. In rev-vdW-DF2 at 50 to 650 °C the cycles leave over 1.5 units of adsorbed oxide on each nm². Its crowding is from DFT's layers, which from 5 or 6 units a nm² are two storeys of linked oxide, so a real face may go on oxidising. Those curves are unsure among O*, and any oxyhalides keep their footprints. ", "rev-vdW-DF2": 75.0, "r²SCAN+rVV10": 50.0, "optB88-vdW": 0.0, "RPBE": 0.0}, {"member": "H2O", "note": "MoO2Cl or MoO3 leaves as fast as its vapour pressure in the model allows at 625 to 650 °C in rev-vdW-DF2; 500 °C in r²SCAN+rVV10; 300 to 350 °C in RPBE. That rate is an upper bound, and the pressure can be several powers of ten off, so any etching, onset or end of growth there is unsure. Up to 400 °C the film is etched as MoO3 in only some functionals (325 to 400 °C in RPBE), so that may be their error. At 325 °C that gas's vapour pressure is about 1e-17 Pa in rev-vdW-DF2, 1e-21 Pa in r²SCAN+rVV10, 1e-19 Pa in optB88-vdW and 1e-6 Pa in RPBE. Up to 400 °C the film is etched as MoO2Cl in only some functionals (300 °C in RPBE), so that may be their error. At 300 °C that gas's vapour pressure is about 1e-11 Pa in rev-vdW-DF2, 1e-13 Pa in r²SCAN+rVV10, 1e-12 Pa in optB88-vdW and 1e1 Pa in RPBE. In rev-vdW-DF2 at 125 to 650 °C the cycles leave over 1.5 units of adsorbed oxide on each nm². Its crowding is from DFT's layers, which from 5 or 6 units a nm² are two storeys of linked oxide, so a real face may go on oxidising. Those curves are unsure among O*, and any oxyhalides keep their footprints. Near or below the simulated amounts of O*, DFT's layers rebuild the face or react, so their saturation is unsure, and a real face may go on reacting.", "rev-vdW-DF2": 0.0, "r²SCAN+rVV10": 0.0, "optB88-vdW": 0.0, "RPBE": 0.0}, {"member": "HCOOH", "note": "With shared crowding, 100 K. MoO2Cl or MoO3 leaves as fast as its vapour pressure in the model allows at 625 to 650 °C in rev-vdW-DF2; 500 °C in r²SCAN+rVV10; 475 to 525 °C in optB88-vdW. That rate is an upper bound, and the pressure can be several powers of ten off, so any etching, onset or end of growth there is unsure. At 275 °C in rev-vdW-DF2; 275 to 300 °C in r²SCAN+rVV10 the cycles don't settle, but swing, and their mean is given. Such swings need the model's uniform layer, and may not be real. Up to 400 °C the film is etched as MoO2Cl in only some functionals (400 °C in RPBE), so that may be their error. At 400 °C that gas's vapour pressure is about 1e-7 Pa in rev-vdW-DF2, 1e-8 Pa in r²SCAN+rVV10, 1e-8 Pa in optB88-vdW and 1e3 Pa in RPBE. In rev-vdW-DF2 at 300 to 650 °C the cycles leave over 1.5 units of adsorbed oxide on each nm². Its crowding is from DFT's layers, which from 5 or 6 units a nm² are two storeys of linked oxide, so a real face may go on oxidising. Those curves are unsure among O*, and any oxyhalides keep their footprints. ", "rev-vdW-DF2": 0.0, "r²SCAN+rVV10": 0.0, "optB88-vdW": 0.0, "RPBE": 0.0}, {"member": "N2H4", "note": "With shared crowding, 100 K. MoO2Cl leaves as fast as its vapour pressure in the model allows at 500 °C in r²SCAN+rVV10. That rate is an upper bound, and the pressure can be several powers of ten off, so any etching, onset or end of growth there is unsure. In rev-vdW-DF2 at 125 to 650 °C the cycles leave over 1.5 units of adsorbed oxide on each nm². Its crowding is from DFT's layers, which from 5 or 6 units a nm² are two storeys of linked oxide, so a real face may go on oxidising. Those curves are unsure among O*, and any oxyhalides keep their footprints. Near or below the simulated amounts of N*, DFT's layers rebuild the face or react, so their saturation is unsure, and a real face may go on reacting.", "rev-vdW-DF2": 0.0, "r²SCAN+rVV10": 0.0, "optB88-vdW": 0.0, "RPBE": 0.0}, {"member": "NH3", "note": "With shared crowding, 75 K. MoO2Cl leaves as fast as its vapour pressure in the model allows at 500 °C in r²SCAN+rVV10. That rate is an upper bound, and the pressure can be several powers of ten off, so any etching, onset or end of growth there is unsure. In rev-vdW-DF2 at 125 to 650 °C the cycles leave over 1.5 units of adsorbed oxide on each nm². Its crowding is from DFT's layers, which from 5 or 6 units a nm² are two storeys of linked oxide, so a real face may go on oxidising. Those curves are unsure among O*, and any oxyhalides keep their footprints. Near or below the simulated amounts of N*, DFT's layers rebuild the face or react, so their saturation is unsure, and a real face may go on reacting.", "rev-vdW-DF2": 0.0, "r²SCAN+rVV10": 0.0, "optB88-vdW": 0.0, "RPBE": 0.0}, {"member": "O2", "note": "MoO2 or MoO2Cl or MoO3 leaves as fast as its vapour pressure in the model allows at 625 to 650 °C in rev-vdW-DF2; 500 °C in r²SCAN+rVV10; 350 to 375 and 625 to 650 °C in RPBE. That rate is an upper bound, and the pressure can be several powers of ten off, so any etching, onset or end of growth there is unsure. Up to 400 °C the film is etched as MoO3 in only some functionals (350 to 400 °C in RPBE), so that may be their error. At 350 °C that gas's vapour pressure is about 1e-16 Pa in rev-vdW-DF2, 1e-20 Pa in r²SCAN+rVV10, 1e-17 Pa in optB88-vdW and 1e-5 Pa in RPBE. In rev-vdW-DF2 at 275 to 300 and 375 to 650 °C the cycles leave over 1.5 units of adsorbed oxide on each nm². Its crowding is from DFT's layers, which from 5 or 6 units a nm² are two storeys of linked oxide, so a real face may go on oxidising. Those curves are unsure among O*, and any oxyhalides keep their footprints. Near or below the simulated amounts of O*, DFT's layers rebuild the face or react, so their saturation is unsure, and a real face may go on reacting.", "rev-vdW-DF2": 0.0, "r²SCAN+rVV10": 0.0, "optB88-vdW": 0.0, "RPBE": 0.0}, {"member": "O2 and then H2", "note": "MoO2 or MoO2Cl or MoO3 leaves as fast as its vapour pressure in the model allows at 625 to 650 °C in rev-vdW-DF2; 500 °C in r²SCAN+rVV10; 325 to 350 and 625 to 650 °C in RPBE. That rate is an upper bound, and the pressure can be several powers of ten off, so any etching, onset or end of growth there is unsure. At 375 °C in rev-vdW-DF2; 400 °C in r²SCAN+rVV10; 300 °C in RPBE the cycles don't settle, but swing, and their mean is given. Such swings need the model's uniform layer, and may not be real. Up to 400 °C the film is etched as MoO3 in only some functionals (325 to 400 °C in RPBE), so that may be their error. At 325 °C that gas's vapour pressure is about 1e-17 Pa in rev-vdW-DF2, 1e-21 Pa in r²SCAN+rVV10, 1e-19 Pa in optB88-vdW and 1e-6 Pa in RPBE. In rev-vdW-DF2 at 250 to 650 °C the cycles leave over 1.5 units of adsorbed oxide on each nm². Its crowding is from DFT's layers, which from 5 or 6 units a nm² are two storeys of linked oxide, so a real face may go on oxidising. Those curves are unsure among O*, and any oxyhalides keep their footprints. Near or below the simulated amounts of O*, DFT's layers rebuild the face or react, so their saturation is unsure, and a real face may go on reacting.", "rev-vdW-DF2": 0.0, "r²SCAN+rVV10": 0.0, "optB88-vdW": 0.0, "RPBE": 0.0}, {"member": "Si2H6", "note": "MoO2Cl or SiO leaves as fast as its vapour pressure in the model allows at 550 to 650 °C in rev-vdW-DF2; 500 °C in r²SCAN+rVV10; 475 to 650 °C in optB88-vdW; 425 to 550 °C in RPBE. That rate is an upper bound, and the pressure can be several powers of ten off, so any etching, onset or end of growth there is unsure. In rev-vdW-DF2 at 50 to 75 and 250 to 650 °C the cycles leave over 1.5 units of adsorbed oxide on each nm². Its crowding is from DFT's layers, which from 5 or 6 units a nm² are two storeys of linked oxide, so a real face may go on oxidising. Those curves are unsure among O*, and any oxyhalides keep their footprints. ", "rev-vdW-DF2": 0.0, "r²SCAN+rVV10": 0.0, "optB88-vdW": 0.0, "RPBE": 0.0}, {"member": "SiH4", "note": "MoO2Cl or MoO3 or SiO leaves as fast as its vapour pressure in the model allows at 550 to 650 °C in rev-vdW-DF2; 500 °C in r²SCAN+rVV10; 475 to 650 °C in optB88-vdW; 425 to 550 °C in RPBE. That rate is an upper bound, and the pressure can be several powers of ten off, so any etching, onset or end of growth there is unsure. In rev-vdW-DF2 at 250 to 650 °C the cycles leave over 1.5 units of adsorbed oxide on each nm². Its crowding is from DFT's layers, which from 5 or 6 units a nm² are two storeys of linked oxide, so a real face may go on oxidising. Those curves are unsure among O*, and any oxyhalides keep their footprints. ", "rev-vdW-DF2": 0.0, "r²SCAN+rVV10": 0.0, "optB88-vdW": 0.0, "RPBE": 0.0}], "agreement": {"margin": 25.0, "all methods but RPBE": {"on_each_member's_sign": {"agree": 1, "disagree": 0, "too_close_to_tell": 11}, "on_each_pair's_order": {"agree": 11, "disagree": 0, "too_close_to_tell": 55}}, "all methods": {"on_each_member's_sign": {"agree": 0, "disagree": 0, "too_close_to_tell": 12}, "on_each_pair's_order": {"agree": 0, "disagree": 0, "too_close_to_tell": 66}}, "r²SCAN+rVV10 against rev-vdW-DF2": {"on_each_member's_sign": {"agree": 2, "disagree": 0, "too_close_to_tell": 10}, "on_each_pair's_order": {"agree": 21, "disagree": 0, "too_close_to_tell": 45}, "mean_difference": -4.17, "mean_absolute_difference_as_percent_of_the_mean_size": null, "mean_absolute_difference_in_changes_between_members_as_percent_of_their_mean_size": 21.5}, "optB88-vdW against rev-vdW-DF2": {"on_each_member's_sign": {"agree": 1, "disagree": 0, "too_close_to_tell": 11}, "on_each_pair's_order": {"agree": 11, "disagree": 0, "too_close_to_tell": 55}, "mean_difference": -6.25, "mean_absolute_difference_as_percent_of_the_mean_size": null, "mean_absolute_difference_in_changes_between_members_as_percent_of_their_mean_size": 35.5}, "RPBE against rev-vdW-DF2": {"on_each_member's_sign": {"agree": 0, "disagree": 0, "too_close_to_tell": 12}, "on_each_pair's_order": {"agree": 0, "disagree": 0, "too_close_to_tell": 66}, "mean_difference": -18.8, "mean_absolute_difference_as_percent_of_the_mean_size": null, "mean_absolute_difference_in_changes_between_members_as_percent_of_their_mean_size": 100.0}}}]}